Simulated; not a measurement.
{"series": "Ordered monolayers: R–COOH → RCOO* + ½ H₂; bare WC(0001), ending in W; 5.47 molecules per nm²", "what_changes": "the tail", "about": "These values are gathered from the members' own records, and the series may have further members that aren't given here. A pair of members is compared in the methods that have both. The methods disagree on it if two put it in opposite orders, each by more than any stated margin, and it's otherwise too close to tell if one is within that margin. Signs are counted likewise. A percentage is null where the mean size is within the margin. Agreement between methods doesn't show that they're right.", "quantities": [{"quantity": "the energy of the equation, per molecule, in eV", "methods_and_checks": ["Plane-wave PAW DFT in VASP 6.6.1, at 0 K with no vibrations. rev-vdW-DF2 relaxed the structures, and r²SCAN+rVV10, optB88-vdW and BEEF-vdW are single points on those. These calculations missed our marks against measured monolayers, as their changes of work function are off by 69 to 87%, mostly too negative, and their energies are unchecked. A second, harder search of 55 random layers found a packing over 0.1 eV lower for 3 of them, by up to 0.3 eV (16%). It moved their changes of work function, which depend strongly on the packing, by about 0.14 eV (12%) on average, and by up to 1.6 eV."], "members": [{"member": "R = butyl", "note": "A carboxylate has bent over, and binds through its carbon too, with two single C–O bonds. Its dipole is unlike the upright form's.", "rev-vdW-DF2": -2.4, "r²SCAN+rVV10": -2.42, "optB88-vdW": -2.58, "BEEF-vdW": -1.73}, {"member": "R = octyl", "note": "A carboxylate has bent over, and binds through its carbon too, with two single C–O bonds. Its dipole is unlike the upright form's.", "rev-vdW-DF2": -2.73, "r²SCAN+rVV10": -2.78, "optB88-vdW": -3.06, "BEEF-vdW": -1.91}, {"member": "R = dodecyl", "note": "A carboxylate has bent over, and binds through its carbon too, with two single C–O bonds. Its dipole is unlike the upright form's.", "rev-vdW-DF2": -3.07, "r²SCAN+rVV10": -3.14, "optB88-vdW": -3.55, "BEEF-vdW": -2.09}, {"member": "R = octadecyl", "note": "A carboxylate has bent over, and binds through its carbon too, with two single C–O bonds. Its dipole is unlike the upright form's.", "rev-vdW-DF2": -3.54, "r²SCAN+rVV10": -3.6, "optB88-vdW": -4.23, "BEEF-vdW": -2.35}], "agreement": {"margin": 0.1, "all methods": {"on_each_member's_sign": {"agree": 4, "disagree": 0}, "on_each_pair's_order": {"agree": 6, "disagree": 0}}, "r²SCAN+rVV10 against rev-vdW-DF2": {"on_each_member's_sign": {"agree": 4, "disagree": 0}, "on_each_pair's_order": {"agree": 6, "disagree": 0}, "mean_difference": -0.05, "mean_absolute_difference_as_percent_of_the_mean_size": 1.7, "mean_absolute_difference_in_changes_between_members_as_percent_of_their_mean_size": 4.3}, "optB88-vdW against rev-vdW-DF2": {"on_each_member's_sign": {"agree": 4, "disagree": 0}, "on_each_pair's_order": {"agree": 6, "disagree": 0}, "mean_difference": -0.42, "mean_absolute_difference_as_percent_of_the_mean_size": 14.3, "mean_absolute_difference_in_changes_between_members_as_percent_of_their_mean_size": 44.7}, "BEEF-vdW against rev-vdW-DF2": {"on_each_member's_sign": {"agree": 4, "disagree": 0}, "on_each_pair's_order": {"agree": 6, "disagree": 0}, "mean_difference": 0.915, "mean_absolute_difference_as_percent_of_the_mean_size": 31.2, "mean_absolute_difference_in_changes_between_members_as_percent_of_their_mean_size": 45.7}}}, {"quantity": "the change of work function, in eV", "methods_and_checks": ["Plane-wave PAW DFT in VASP 6.6.1, at 0 K with no vibrations. rev-vdW-DF2 relaxed the structures, and r²SCAN+rVV10, optB88-vdW and BEEF-vdW are single points on those. These calculations missed our marks against measured monolayers, as their changes of work function are off by 69 to 87%, mostly too negative, and their energies are unchecked. A second, harder search of 55 random layers found a packing over 0.1 eV lower for 3 of them, by up to 0.3 eV (16%). It moved their changes of work function, which depend strongly on the packing, by about 0.14 eV (12%) on average, and by up to 1.6 eV."], "members": [{"member": "R = butyl", "note": "A carboxylate has bent over, and binds through its carbon too, with two single C–O bonds. Its dipole is unlike the upright form's.", "rev-vdW-DF2": -1.24, "r²SCAN+rVV10": -1.41, "optB88-vdW": -1.18, "BEEF-vdW": -1.15}, {"member": "R = octyl", "note": "A carboxylate has bent over, and binds through its carbon too, with two single C–O bonds. Its dipole is unlike the upright form's.", "rev-vdW-DF2": -1.24, "r²SCAN+rVV10": -1.41, "optB88-vdW": -1.18, "BEEF-vdW": -1.14}, {"member": "R = dodecyl", "note": "A carboxylate has bent over, and binds through its carbon too, with two single C–O bonds. Its dipole is unlike the upright form's.", "rev-vdW-DF2": -1.25, "r²SCAN+rVV10": -1.42, "optB88-vdW": -1.17, "BEEF-vdW": -1.15}, {"member": "R = octadecyl", "note": "A carboxylate has bent over, and binds through its carbon too, with two single C–O bonds. Its dipole is unlike the upright form's.", "rev-vdW-DF2": -1.22, "r²SCAN+rVV10": -1.38, "optB88-vdW": -1.14, "BEEF-vdW": -1.11}], "agreement": {"margin": 0.3, "all methods": {"on_each_member's_sign": {"agree": 4, "disagree": 0}, "on_each_pair's_order": {"agree": 0, "disagree": 0, "too_close_to_tell": 6}}, "r²SCAN+rVV10 against rev-vdW-DF2": {"on_each_member's_sign": {"agree": 4, "disagree": 0}, "on_each_pair's_order": {"agree": 0, "disagree": 0, "too_close_to_tell": 6}, "mean_difference": -0.167, "mean_absolute_difference_as_percent_of_the_mean_size": 13.5, "mean_absolute_difference_in_changes_between_members_as_percent_of_their_mean_size": null}, "optB88-vdW against rev-vdW-DF2": {"on_each_member's_sign": {"agree": 4, "disagree": 0}, "on_each_pair's_order": {"agree": 0, "disagree": 0, "too_close_to_tell": 6}, "mean_difference": 0.07, "mean_absolute_difference_as_percent_of_the_mean_size": 5.7, "mean_absolute_difference_in_changes_between_members_as_percent_of_their_mean_size": null}, "BEEF-vdW against rev-vdW-DF2": {"on_each_member's_sign": {"agree": 4, "disagree": 0}, "on_each_pair's_order": {"agree": 0, "disagree": 0, "too_close_to_tell": 6}, "mean_difference": 0.1, "mean_absolute_difference_as_percent_of_the_mean_size": 8.1, "mean_absolute_difference_in_changes_between_members_as_percent_of_their_mean_size": null}}}]}